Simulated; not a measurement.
{"property": "nucleation of a metal on a surface: a small cluster, flat against heaped", "metal": "Ag", "atoms": 4, "substrate": "monolayer WS₂", "series": ["Ag clusters on monolayer WS₂, by the number of atoms", "Clusters of 4 atoms on monolayer WS₂, by the metal", "Clusters of 4 Ag atoms, by the substrate"], "slab": "It's one free-standing layer. Its cell has 48 atoms.", "method": "Plane-wave PAW DFT, with a dipole correction, a 2×2 k-mesh and 0.03 eV of Gaussian smearing, from which the energies are extrapolated to none. r²SCAN+rVV10 (cutoff 450 eV) chose the structures. PBEsol (420 eV) and rev-vdW-DF2 (420 eV) relaxed those again wherever they give a value, with no wider search. Each of these has its own lattice constant. HSE06+D3(BJ) (420 eV) gives single points on r²SCAN+rVV10's structures. In the DFT code each final energy had a search for lower electronic states with collinear spins, which doesn't try every magnetic order. There is no spin–orbit, zero-point or thermal term, and no vibrations were calculated. The free atom is in each method's lowest state, which needn't be the real atom's.", "search": "The learned potentials PET-MAD-S v1.6.0 and PET-OMat-S v1.0.0 (with D3) and a third one relaxed 450 random, grown and altered starts, and any that split or came within 4.3 Å of its periodic image was dropped. r²SCAN+rVV10 at 450 eV on a 1×1 k-mesh shifted off Γ began to relax 11 of their low structures, and went on with 6, of which 3 had the full settings. A potential also chose some of the relaxations' steps, but every structure here ends on DFT's own forces (at most 0.06 eV/Å, or 0.08 in the other relaxed methods).", "definitions": "A cluster is heaped if an atom sits on top of others, or stands over 1.2 Å above one and clearly further from the slab, so an upright one counts. Any other is called flat, and can be tilted, puckered or even three-dimensional. Either may be a saddle. One under which a bond of the slab has parted counts apart, as reacted. Reactions, alloying and defects weren't searched for. But for their difference, the energies are of the lower of flat and heaped, and a positive binding is a gain.", "known_errors": "This method missed our own marks against measurements. In r²SCAN+rVV10, dimers' binding on metals had a median error of 47% (0.09 eV; always guessing the measured median gives 34%), too strong in 6 of 14, with the right sign in 10 of 11 changes over 0.1 eV. Lone atoms' binding, nearly all on metals, had a median error of 26% (0.53 eV; always guessing the measured median gives 15%), too strong in 21 of 26, with the right sign in 48 of 62 changes over 0.1 eV. Whether the flat cluster of six is the lower gave the observed wetting in 50 of 59 pairs, and wrongly said 'wets' in 9 and 'does not wet' in 0, while guessing that metals alone are wetted gets 50. No nitride, silica or passivated face was among these. A search of twice the effort from another seed, on 25 random pairs of this sort, ended over 0.1 eV lower for 8 of 129 structures and as much higher for 1 (by at most 1.2 eV, or 11% of that one's binding against free atoms). It found 6 forms that the first hadn't, and missed 3. With a denser mesh (and a metal one layer thicker) or a wider sheet, the binding per atom of 12 clusters of four against free atoms moved by at most 0.09 eV (2%). Heaped less flat moved by at most 0.11 eV (10% of its mean size), but for one case whose new search missed the lowest heap, by 2.0 eV.", "energies_eV": {"heaped less flat, for the whole cluster (positive if flat is lower)": {"r²SCAN+rVV10": -0.14, "PBEsol": -0.18, "HSE06+D3(BJ)": -0.07}, "binding per atom, against lone adatoms": {"r²SCAN+rVV10": 0.95, "PBEsol": 0.96, "rev-vdW-DF2": 0.9, "HSE06+D3(BJ)": 0.87}, "binding of the last atom, against a lone adatom": {"r²SCAN+rVV10": 1.47, "PBEsol": 1.46, "rev-vdW-DF2": 1.38}, "energy per atom over the bulk metal": {"r²SCAN+rVV10": 1.52, "PBEsol": 1.45, "rev-vdW-DF2": 1.29}, "binding per atom, against free atoms": {"r²SCAN+rVV10": 1.66, "PBEsol": 1.64, "rev-vdW-DF2": 1.48, "HSE06+D3(BJ)": 1.58}, "binding against two clusters, of 2 and 2 atoms": {"r²SCAN+rVV10": 1.44, "PBEsol": 1.37, "rev-vdW-DF2": 1.11, "HSE06+D3(BJ)": 1.19}}, "agreement_on_the_sign": {"heaped less flat, for the whole cluster (positive if flat is lower)": "all 3 DFT methods agree", "binding per atom, against lone adatoms": "all 4 DFT methods agree"}, "changes_of_form": ["In rev-vdW-DF2 the flat cluster became heaped."], "structures_in_r²SCAN+rVV10": {"surface_cell_ang": [[12.68, 0.0], [6.34, 10.98]], "flat": {"shape": "planar", "raised_atoms": 0, "distances_between_neighbours_ang": [2.62, 2.7, 2.7, 2.71, 2.71], "each_atom's_nearest_in_the_slab_ang": ["S 2.62", "S 2.69", "S 2.69", "S 2.65"], "heights_over_the_clean_slab's_highest_atom_but_H_ang": [2.61, 2.65, 2.66, 2.64], "largest_move_of_a_slab_atom_but_H_ang": 0.03, "bader_charge_e": 0.35, "atoms'_Hirshfeld_moments_muB": [0.0, 0.0, 0.0, 0.0], "moment_of_the_cell_muB": 0.0, "highest_filled_and_lowest_empty_level_on_the_mesh_from_the_vacuum_eV": [-4.42, -3.83], "binding_within_the_cluster_lifted_off_and_frozen_eV": 5.03, "binding_of_that_frozen_cluster_to_the_slab_eV": 1.45, "distance_to_its_periodic_image_ang": 8.7, "atoms_from_its_middle_ang": ["Ag -1.31 -0.07 -0.03", "Ag 0.15 -2.36 0.01", "Ag -0.14 2.36 0.02", "Ag 1.31 0.07 0.00"], "nearest_slab_atoms_ang": ["S -1.66 -0.03 -2.63", "S 1.56 -0.03 -2.63", "S -0.05 -2.80 -2.64", "S -0.05 2.74 -2.65"]}, "heaped": {"shape": "three-dimensional", "raised_atoms": 1, "distances_between_neighbours_ang": [2.61, 2.69, 2.71, 2.73, 2.74], "each_atom's_nearest_in_the_slab_ang": ["S 2.65", "S 2.50", "S 3.82", "S 2.77, S 3.10"], "heights_over_the_clean_slab's_highest_atom_but_H_ang": [2.51, 2.28, 3.81, 2.38], "largest_move_of_a_slab_atom_but_H_ang": 0.03, "bader_charge_e": 0.36, "atoms'_Hirshfeld_moments_muB": [0.0, 0.0, 0.0, 0.0], "moment_of_the_cell_muB": 0.0, "highest_filled_and_lowest_empty_level_on_the_mesh_from_the_vacuum_eV": [-4.28, -3.64], "binding_within_the_cluster_lifted_off_and_frozen_eV": 4.86, "binding_of_that_frozen_cluster_to_the_slab_eV": 1.77, "distance_to_its_periodic_image_ang": 8.7, "atoms_from_its_middle_ang": ["Ag 1.95 -1.16 -0.24", "Ag -0.77 -1.05 -0.46", "Ag 0.47 0.67 1.07", "Ag -1.65 1.54 -0.37"], "nearest_slab_atoms_ang": ["S -1.25 -1.98 -2.74", "S 1.94 -1.98 -2.75", "S -2.84 0.77 -2.75", "S -1.25 3.49 -2.73", "S 0.34 0.77 -2.75"]}}, "states_in_HSE06+D3(BJ)": {"flat": {"moment_of_the_cell_muB": 0.0, "highest_filled_and_lowest_empty_level_on_the_mesh_from_the_vacuum_eV": [-4.39, -3.56]}, "heaped": {"moment_of_the_cell_muB": 0.0, "highest_filled_and_lowest_empty_level_on_the_mesh_from_the_vacuum_eV": [-4.22, -3.37]}, "clean slab": {"band_edges_from_the_vacuum_on_a_3x3_mesh_through_Gamma_eV": [-6.12, -3.79]}, "D3's_part_of_heaped_less_flat_which_can_jump_with_coordination_eV": 0.07}, "beyond_DFT": "RPA single points on r²SCAN+rVV10's structures put the heaped cluster -0.14 eV from the flat one. They take PBEsol's orbitals without spin, a cutoff of 570 eV, a screening cutoff of 300 eV and the same k-mesh, and their convergence in those wasn't tested.", "lone_adatom": {"binding_against_the_free_atom_eV": {"r²SCAN+rVV10": 0.7, "PBEsol": 0.67, "rev-vdW-DF2": 0.58, "HSE06+D3(BJ)": 0.71}, "in_r²SCAN+rVV10": {"each_atom's_nearest_in_the_slab_ang": ["S 2.77, S 2.77, S 2.78"], "heights_over_the_clean_slab's_highest_atom_but_H_ang": [2.1], "largest_move_of_a_slab_atom_but_H_ang": 0.01, "bader_charge_e": 0.21, "atoms'_Hirshfeld_moments_muB": [0.5], "moment_of_the_cell_muB": 1.0, "highest_filled_and_lowest_empty_level_on_the_mesh_from_the_vacuum_eV": [-4.36, -3.91]}}, "free_atom's_unpaired_electrons": {"r²SCAN+rVV10": 1.0, "PBEsol": 1.0, "rev-vdW-DF2": 1.0, "HSE06+D3(BJ)": 1.0}, "bulk_metal_cohesive_energy_eV": {"r²SCAN+rVV10": 3.17, "PBEsol": 3.09, "rev-vdW-DF2": 2.77}, "clean_slab_in_r²SCAN+rVV10": {"band_edges_from_the_vacuum_on_a_3x3_mesh_through_Gamma_eV": [-5.95, -3.98]}, "other_runs": "Those of the lone adatom, the clean slab and the other references are in this pair's record of two atoms, and each smaller cluster's in its own.", "run_times": ["relaxations with a learned potential, and not DFT, 4 runs (52 atoms): 2 to 15 s each on one shared H100.", "search for a cluster's structures on the learned potential PET-MAD-S v1.6.0 (52 atoms): 153 s on 8 vCPUs (AMD EPYC).", "search for a cluster's structures on the learned potential PET-OMat-S v1.0.0 (52 atoms): 116 s on 8 vCPUs (AMD EPYC).", "r²SCAN+rVV10 points of a first look at a cluster, in the DFT code, 4 runs (52 atoms): 58 to 125 s each on 8 vCPUs (AMD EPYC, AMD EPYC 9755).", "r²SCAN+rVV10 points of a first look at a cluster (first steps chosen on PET-MAD-S v1.6.0, corrected to them), in the DFT code, 3 runs (52 atoms): 94 to 140 s each on 8 vCPUs (AMD EPYC, Intel Xeon).", "r²SCAN+rVV10 points of a first look at a cluster (first steps chosen on PET-OMat-S v1.0.0, corrected to them), in the DFT code, 4 runs (52 atoms): 72 to 103 s each on 8 vCPUs (AMD EPYC).", "r²SCAN+rVV10 points that relax a cluster (first steps chosen on PET-OMat-S v1.0.0, corrected to them), in the DFT code, 3 runs (52 atoms): 43 to 90 s each on 8 vCPUs (AMD EPYC, Intel Xeon).", "r²SCAN+rVV10 points that relax a cluster (first steps chosen on PET-MAD-S v1.6.0, corrected to them), in the DFT code, 2 runs (52 atoms): 112 to 146 s each on 8 vCPUs (AMD EPYC, AMD EPYC 9755).", "r²SCAN+rVV10 points that relax a cluster, in the DFT code (52 atoms): 58 s on 8 vCPUs (Intel Xeon).", "r²SCAN+rVV10 points that relax a cluster, with the search for lower states (first steps chosen on PET-OMat-S v1.0.0, corrected to them), in the DFT code (52 atoms): 247 s on 16 vCPUs (Intel Xeon).", "r²SCAN+rVV10 points that relax a cluster, with the search for lower states, in the DFT code (52 atoms): 409 s on 16 vCPUs (Intel Xeon).", "r²SCAN+rVV10 points that relax a cluster, with the search for lower states (first steps chosen on PET-MAD-S v1.6.0, corrected to them), in the DFT code (52 atoms): 193 s on 16 vCPUs (AMD EPYC).", "PBEsol points that relax a cluster, with the search for lower states (first steps chosen on PET-OMat-S v1.0.0, corrected to them), in the DFT code (52 atoms): 81 s on 16 vCPUs (AMD EPYC).", "rev-vdW-DF2 points that relax a cluster, with the search for lower states (first steps chosen on PET-OMat-S v1.0.0, corrected to them), in the DFT code (52 atoms): 414 s on 16 vCPUs (Intel Xeon).", "HSE06+D3(BJ) single point of a cluster on its slab, with the search for lower states, in the DFT code, 2 runs (52 atoms): 1,015 to 1,110 s each on 32 vCPUs (AMD EPYC 9755, Intel Xeon).", "r²SCAN+rVV10 single points of a cluster lifted off its slab, with the search for lower states, in the DFT code, 2 runs (4 atoms): 73 to 77 s each on 8 vCPUs (Intel Xeon).", "PBEsol points that relax a cluster, with the search for lower states (first steps chosen on PET-MAD-S v1.6.0, corrected to them), in the DFT code (52 atoms): 234 s on 16 vCPUs (Intel Xeon).", "rev-vdW-DF2 points that relax a cluster, with the search for lower states (first steps chosen on PET-MAD-S v1.6.0, corrected to them), in the DFT code (52 atoms): 360 s on 16 vCPUs (Intel Xeon).", "RPA single points on PBEsol's orbitals in the DFT code (52 atoms): 6,601 s on one H100."]}